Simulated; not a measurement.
{"formula": "La4Hf3O12", "space_group": "P-1", "property": "orbital make-up of the electronic states", "method": {"name": "r²SCAN, with Löwdin's projections of the states", "program": "our DFT code", "known_error": "In our tests on 61 crystals, our DFT code and VASP agreed within 0.05 eV on a centre and 1 point on a share nine times in ten, but another choice of orbitals often changes a share by 10 to 60% of itself, and typically moves a centre by 0.1 eV, or by 0.3 for an early metal's d and 0.7 for a metal's p."}, "notes": ["Our DFT code projects the states on free atoms' orbitals, made orthogonal by Löwdin's method, and our own script averages over energy, so counts and shares are approximate.", "A shell's centre is the mean energy of the middle 80% of its filled states, over all its element's atoms, and its marks are the means around their 10% and 90% points. Its count includes its share of the bonds, so a formally empty shell has one too.", "What a shell has below the lowest energy that is counted, as in the 2s bands of N, O and F, is left out, so its count can be short.", "Energies are from the valence-band top, and states are counted down to −12 eV. A shell may have gaps between its marks, so its centre is a mean and needn't be a level. Weight in a distant band can pull a mark far out, and the centre too.", "The shares of the highest filled and the lowest empty state are means over any states that are degenerate with them. Those within 0.3 eV can differ, since a flatter band nearby can outweigh that state.", "The rest of the states lies in shells that aren't named, such as most elements' outer s, or in no orbital, as between the atoms. Most metals' empty p shells aren't projected on, so their neighbours' counts and shares take in part of that weight.", "The d shell of La is wide enough to take in part of the neighbours' states, so its weight in the filled states can be too high.", "The f shell of La is empty in the free atom, so its count is mixed in from other states, and its weight in the filled states depends much on the projection.", "r²SCAN puts the empty f levels of La too low, so their share of the lowest empty states can be too high.", "These states are calculated without spin–orbit coupling, which would split Hf 5d.", "The remaining notes are on the crystal's structure and ground state.", "The gap in r²SCAN is typically 20 to 30% too narrow, by our tests."], "structure": {"cell": {"a": 6.576, "b": 6.736, "c": 13.08, "alpha": 98.79, "beta": 98.36, "gamma": 99.41}, "sites": [["La", "2i", 0.1232, 0.1275, 0.3977], ["La", "2i", 0.1896, 0.3893, 0.6824], ["La", "2i", 0.2161, 0.3931, 0.1798], ["La", "2i", 0.3493, 0.7058, 0.9565], ["Hf", "2i", 0.1059, 0.1371, 0.9021], ["Hf", "2i", 0.3533, 0.6646, 0.451], ["Hf", "2i", 0.4827, 0.9887, 0.7458], ["O", "2i", 0.0501, 0.8431, 0.9581], ["O", "2i", 0.0533, 0.399, 0.8465], ["O", "2i", 0.1026, 0.8133, 0.4628], ["O", "2i", 0.1142, 0.4459, 0.3472], ["O", "2i", 0.1755, 0.0528, 0.7288], ["O", "2i", 0.2041, 0.0186, 0.2017], ["O", "2i", 0.3092, 0.3778, 0.0161], ["O", "2i", 0.3366, 0.4185, 0.5303], ["O", "2i", 0.4109, 0.0664, 0.9002], ["O", "2i", 0.4228, 0.6905, 0.7806], ["O", "2i", 0.4408, 0.7239, 0.3068], ["O", "2i", 0.4962, 0.8611, 0.5935]], "relaxed_in": "r²SCAN", "starting_structure": "a guess, made by putting other elements into another crystal's structure, and relaxing or resizing it with learned potentials"}, "values": {"filled_shells": {"La 5d": {"electrons_per_atom": 1.1, "centre_eV": -2.32, "lower_mark_eV": -3.5, "upper_mark_eV": -0.8}, "La 4f": {"electrons_per_atom": 0.2, "centre_eV": -1.27, "lower_mark_eV": -2.9, "upper_mark_eV": -0.3}, "Hf 5d": {"electrons_per_atom": 1.7, "centre_eV": -2.73, "lower_mark_eV": -3.6, "upper_mark_eV": -1.3}, "O 2p": {"electrons_per_atom": 4.8, "centre_eV": -1.77, "lower_mark_eV": -3.4, "upper_mark_eV": -0.4}}, "shares_within_0.3_eV_of_the_valence_band_top_percent": {"O 2p": 90, "La 4f": 3, "La 5d": 2, "Hf 5d": 1, "the rest": 4}, "shares_within_0.3_eV_of_the_conduction_band_bottom_percent": {"La 5d": 34, "Hf 5d": 29, "La 4f": 12, "O 2p": 9, "the rest": 16}, "shares_of_the_highest_filled_state_percent": {"O 2p": 89, "La 4f": 3, "La 5d": 2, "Hf 5d": 1, "the rest": 6}, "shares_of_the_lowest_empty_state_percent": {"La 5d": 26, "Hf 5d": 23, "La 4f": 10, "O 2p": 8, "the rest": 32}}, "ground_state": {"method": "r²SCAN", "program": "our DFT code", "energy_above_hull_meV_per_atom": 87, "magnetic_order": "none"}, "run_times": {"this_property": ["Our DFT code, r²SCAN single point with density of states (38 atoms, 48 k-points, 405-point k-mesh for the density of states): 6.1 min on 16 vCPUs (AMD EPYC)."]}}